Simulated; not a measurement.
{"formula": "Eu(BF4)Cl", "space_group": "Pmn2_1", "property": "orbital make-up of the electronic states", "method": {"name": "r²SCAN, with Löwdin's projections of the states", "program": "our DFT code", "known_error": "In our tests on 61 crystals, our DFT code and VASP agreed within 0.05 eV on a centre and 1 point on a share nine times in ten, but another choice of orbitals often changes a share by 10 to 60% of itself, and typically moves a centre by 0.1 eV, or by 0.3 for an early metal's d and 0.7 for a metal's p."}, "notes": ["Our DFT code projects the states on free atoms' orbitals, made orthogonal by Löwdin's method, and our own script averages over energy, so counts and shares are approximate.", "A shell's centre is the mean energy of the middle 80% of its filled states, over all its element's atoms, and its marks are the means around their 10% and 90% points. Its count includes its share of the bonds, so a formally empty shell has one too.", "Energies are from the valence-band top, and states are counted down to −12 eV. A shell may have gaps between its marks, so its centre is a mean and needn't be a level. Weight in a distant band can pull a mark far out, and the centre too.", "The shares of the highest filled and the lowest empty state are means over any states that are degenerate with them. Those within 0.3 eV can differ, since a flatter band nearby can outweigh that state.", "The rest of the states lies in shells that aren't named, such as most elements' outer s, or in no orbital, as between the atoms. Most metals' empty p shells aren't projected on, so their neighbours' counts and shares take in part of that weight.", "The d shell of Eu is wide enough to take in part of the neighbours' states, so its weight in the filled states can be too high.", "These states are calculated without spin–orbit coupling, which would split Eu 4f.", "The remaining notes are on the crystal's structure and ground state.", "r²SCAN can make the volume of a compound of divalent Eu 5% too small.", "r²SCAN puts europium's filled 4f states too high, so the real gap may be much wider than r²SCAN's.", "r²SCAN can choose the wrong magnetic order, or give one to a crystal that really has none."], "caution": "Some of these results are doubtful; see the notes after them.", "structure": {"cell": {"a": 5.097, "b": 8.903, "c": 4.412}, "sites": [["Eu", "2a", 0, 0.1985, 0], ["B", "2a", 0, 0.6289, 0.0827], ["Cl", "2a", 0, 0.973, 0.4977], ["F", "2a", 0, 0.4821, 0.9767], ["F", "2a", 0, 0.6341, 0.3973], ["F", "4b", 0.2274, 0.7045, 0.9793]], "relaxed_in": "r²SCAN", "starting_structure": "a guess, made by putting other elements into another crystal's structure, and relaxing or resizing it with learned potentials"}, "values": {"filled_shells": {"Eu 5d": {"electrons_per_atom": 0.7, "centre_eV": -6.74, "lower_mark_eV": -10.2, "upper_mark_eV": -4.7}, "Eu 4f": {"electrons_per_atom": 7.0, "centre_eV": -0.06, "lower_mark_eV": -0.1, "upper_mark_eV": 0.0}, "B 2p": {"electrons_per_atom": 0.8, "centre_eV": -10.95, "lower_mark_eV": -11.2, "upper_mark_eV": -10.0}, "Cl 3p": {"electrons_per_atom": 5.4, "centre_eV": -5.23, "lower_mark_eV": -6.1, "upper_mark_eV": -4.3}, "F 2p": {"electrons_per_atom": 5.1, "centre_eV": -8.44, "lower_mark_eV": -11.0, "upper_mark_eV": -7.0}}, "shares_within_0.3_eV_of_the_valence_band_top_percent": {"Eu 4f": 99}, "shares_within_0.3_eV_of_the_conduction_band_bottom_percent": {"Eu 5d": 74, "F 2p": 1, "Cl 3p": 1, "B 2p": 1, "the rest": 22}, "shares_of_the_highest_filled_state_percent": {"Eu 4f": 98, "Cl 3p": 1}, "shares_of_the_lowest_empty_state_percent": {"Eu 5d": 76, "Cl 3p": 2, "B 2p": 1, "F 2p": 1, "the rest": 20}, "other_spins_edge_below_the_valence_band_top_eV": 4.13, "other_spins_edge_above_the_conduction_band_bottom_eV": 0.47, "top_and_bottom_have_opposite_spins": false}, "ground_state": {"method": "r²SCAN", "program": "our DFT code", "energy_above_hull_meV_per_atom": 0, "magnetic_order": "ferromagnetic", "kind_of_order_is_decided_in_this_method": false}, "notes_on_the_results": {"notes": ["What a shell has below the lowest energy that is counted, as in the 2s bands of N, O and F, is left out, so its count can be short. That limit may run through a band here, so the marks and centres of B 2p and F 2p may depend on it.", "The remaining notes are on the crystal's structure and ground state.", "The magnetic order is undecided, since the lowest states are too close to rank with confidence.", "The gap depends on the order: in r²SCAN and on the same k-points, another state, with opposed spins and no net moment, has a gap that is 0.07 eV wider."]}, "run_times": {"this_property": ["Our DFT code, r²SCAN single point with density of states (14 atoms, 90 k-points, 1,001-point k-mesh for the density of states, spin-polarised): 61 s on 16 vCPUs (Intel Xeon)."]}}